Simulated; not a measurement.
{"series": "The cleavage of hcp Ru on (0 0 0 1), with Al on Ru sites", "what_changes": "the coverage", "about": "These values are gathered from the members' own records, and the series may have further members that aren't given here. A pair of members is compared in the methods that have both. The methods disagree on it if two put it in opposite orders, each by more than any stated margin, and it's otherwise too close to tell if one is within that margin. Signs are counted likewise. A percentage is null where the mean size is within the margin. Agreement between methods doesn't show that they're right.", "quantities": [{"quantity": "the change in the relaxed work of separation, in eV for each guest", "methods_and_checks": ["The work of separation is the energy to part the crystal at a cut, per unit area, and so is the sum of the two new faces' energies. The rigid one moves the two sides apart with no atom relaxed, and the traction is its slope with the opening. The relaxed work's change for each guest is the guest's energy on the new face less that in the crystal, which is the segregation energy in Rice and Wang's theory of embrittlement. A negative one weakens the crystal. The number of guests is fixed, as in a fast fracture, and every cell is neutral. r²SCAN relaxed a member in VASP 6.6.1 (a patched build), and any other functional is a single point on its structures, strained to its own lattice but for HSE06 and r²SCAN+rVV10. On the cases calculated so far, the main method missed its check against published measurements, most of them taken from abstracts or at second hand: against solutes' measured enthalpies of segregation to elements' surfaces, the sign was right in 63 of 69. The size was off by 85% (0.33 eV) at the median of 30, and typically 1.7 times the measured one, and the order was right in 87% of the pairs whose measurements differ by over 30%."], "members": [{"member": "1.75 per nm²", "r2SCAN": -1.14, "PBEsol": -1.22, "RPBE": -1.02, "r2SCAN+rVV10": -1.26}, {"member": "3.95 per nm²", "note": "From either of two starts, a single point for PBEsol's value kept under half the moments of the state that it repeats, so it may be another magnetic state's. From either of two starts, a single point for RPBE's value kept under half the moments of the state that it repeats, so it may be another magnetic state's. r²SCAN gave the host's atoms at the faces moments of up to 0.52 μB, though the crystal isn't a magnet. It tends to overstate metals' magnetism.", "r2SCAN": -0.86, "PBEsol": -0.96, "RPBE": -0.77, "r2SCAN+rVV10": -0.94}, {"member": "5.26 per nm²", "r2SCAN": -1.05, "PBEsol": -1.13, "RPBE": -0.94, "r2SCAN+rVV10": -1.15}, {"member": "7.9 per nm²", "note": "From either of two starts, a single point for PBEsol's value kept under half the moments of the state that it repeats, so it may be another magnetic state's. From either of two starts, a single point for RPBE's value kept under half the moments of the state that it repeats, so it may be another magnetic state's. r²SCAN gave the host's atoms at the faces moments of up to 0.53 μB, though the crystal isn't a magnet. It tends to overstate metals' magnetism.", "r2SCAN": -0.81, "PBEsol": -0.88, "RPBE": -0.72, "r2SCAN+rVV10": -0.89}, {"member": "15.79 per nm²", "r2SCAN": -0.22, "PBEsol": -0.32, "RPBE": -0.17, "r2SCAN+rVV10": -0.29}], "agreement": {"margin": 0.03, "all methods": {"on_each_member's_sign": {"agree": 5, "disagree": 0}, "on_each_pair's_order": {"agree": 10, "disagree": 0}}, "PBEsol against r2SCAN": {"on_each_member's_sign": {"agree": 5, "disagree": 0}, "on_each_pair's_order": {"agree": 10, "disagree": 0}, "mean_difference": -0.086, "mean_absolute_difference_as_percent_of_the_mean_size": 10.5, "mean_absolute_difference_in_changes_between_members_as_percent_of_their_mean_size": 3.8}, "RPBE against r2SCAN": {"on_each_member's_sign": {"agree": 5, "disagree": 0}, "on_each_pair's_order": {"agree": 10, "disagree": 0}, "mean_difference": 0.092, "mean_absolute_difference_as_percent_of_the_mean_size": 11.3, "mean_absolute_difference_in_changes_between_members_as_percent_of_their_mean_size": 7.7}, "r2SCAN+rVV10 against r2SCAN": {"on_each_member's_sign": {"agree": 5, "disagree": 0}, "on_each_pair's_order": {"agree": 10, "disagree": 0}, "mean_difference": -0.09, "mean_absolute_difference_as_percent_of_the_mean_size": 11.0, "mean_absolute_difference_in_changes_between_members_as_percent_of_their_mean_size": 5.8}}}, {"quantity": "the change in the peak of the rigid traction, in per cent", "methods_and_checks": ["The work of separation is the energy to part the crystal at a cut, per unit area, and so is the sum of the two new faces' energies. The rigid one moves the two sides apart with no atom relaxed, and the traction is its slope with the opening. The relaxed work's change for each guest is the guest's energy on the new face less that in the crystal, which is the segregation energy in Rice and Wang's theory of embrittlement. A negative one weakens the crystal. The number of guests is fixed, as in a fast fracture, and every cell is neutral. r²SCAN relaxed a member in VASP 6.6.1 (a patched build), and any other functional is a single point on its structures, strained to its own lattice but for HSE06 and r²SCAN+rVV10. On the cases calculated so far, the main method missed its check against published measurements, most of them taken from abstracts or at second hand: against solutes' measured enthalpies of segregation to elements' surfaces, the sign was right in 63 of 69. The size was off by 85% (0.33 eV) at the median of 30, and typically 1.7 times the measured one, and the order was right in 87% of the pairs whose measurements differ by over 30%."], "members": [{"member": "1.75 per nm²", "r2SCAN": -4.0, "PBEsol": -4.5, "RPBE": -4.3, "r2SCAN+rVV10": -4.0}, {"member": "3.95 per nm²", "note": "From either of two starts, a single point for PBEsol's value kept under half the moments of the state that it repeats, so it may be another magnetic state's. From either of two starts, a single point for RPBE's value kept under half the moments of the state that it repeats, so it may be another magnetic state's. r²SCAN gave the host's atoms at the faces moments of up to 0.52 μB, though the crystal isn't a magnet. It tends to overstate metals' magnetism.", "r2SCAN": -8.6, "PBEsol": -9.1, "RPBE": -8.7, "r2SCAN+rVV10": -8.7}, {"member": "5.26 per nm²", "r2SCAN": -10.4, "PBEsol": -11.7, "RPBE": -11.3, "r2SCAN+rVV10": -10.7}, {"member": "7.9 per nm²", "note": "From either of two starts, a single point for PBEsol's value kept under half the moments of the state that it repeats, so it may be another magnetic state's. From either of two starts, a single point for RPBE's value kept under half the moments of the state that it repeats, so it may be another magnetic state's. r²SCAN gave the host's atoms at the faces moments of up to 0.53 μB, though the crystal isn't a magnet. It tends to overstate metals' magnetism.", "r2SCAN": -14.9, "PBEsol": -16.3, "RPBE": -15.3, "r2SCAN+rVV10": -15.3}, {"member": "15.79 per nm²", "r2SCAN": -0.5, "PBEsol": -7.7, "RPBE": -1.7, "r2SCAN+rVV10": -3.1}], "agreement": {"margin": 1.0, "all methods": {"on_each_member's_sign": {"agree": 4, "disagree": 0, "too_close_to_tell": 1}, "on_each_pair's_order": {"agree": 9, "disagree": 1}}, "PBEsol against r2SCAN": {"on_each_member's_sign": {"agree": 4, "disagree": 0, "too_close_to_tell": 1}, "on_each_pair's_order": {"agree": 9, "disagree": 1}, "mean_difference": -2.18, "mean_absolute_difference_as_percent_of_the_mean_size": 28.4, "mean_absolute_difference_in_changes_between_members_as_percent_of_their_mean_size": 40.6}, "RPBE against r2SCAN": {"on_each_member's_sign": {"agree": 4, "disagree": 0, "too_close_to_tell": 1}, "on_each_pair's_order": {"agree": 10, "disagree": 0}, "mean_difference": -0.58, "mean_absolute_difference_as_percent_of_the_mean_size": 7.6, "mean_absolute_difference_in_changes_between_members_as_percent_of_their_mean_size": 8.0}, "r2SCAN+rVV10 against r2SCAN": {"on_each_member's_sign": {"agree": 4, "disagree": 0, "too_close_to_tell": 1}, "on_each_pair's_order": {"agree": 9, "disagree": 0, "too_close_to_tell": 1}, "mean_difference": -0.68, "mean_absolute_difference_as_percent_of_the_mean_size": 8.9, "mean_absolute_difference_in_changes_between_members_as_percent_of_their_mean_size": 15.6}}}]}